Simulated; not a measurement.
{"material": "P-3m1 SiTe₂(01-11) on Fm-3m CaO(100)", "family": "metals on semiconductors and insulators", "design": {"substrate": "CaO", "film": "SiTe2", "fit": 1}, "method": "One abrupt interface between two stoichiometric slabs in vacuum, at 0 K, with the film strained to the substrate. Indices are on the axes of each space group's standard setting. Each crystal was relaxed beforehand in r²SCAN+rVV10 in VASP. The learned potential PET-MAD ranked its faces and endings, and with D3 chose the arrangement, and but for magnetic metals and some other magnets set the film's thinning and inner displacements and each slab's far face, which DFT holds as they are. r²SCAN+rVV10 in our DFT code (PAW, 480 eV, dipole correction) relaxed up to 6 Å on each side of the interface, and the same atoms of each slab alone, for up to three pairs of endings. The values are those of the pair with the highest work of separation less the cost of its two cuts, which is the potential's less what the bare slabs gain in DFT. Band edges are those of the unstrained bulk crystals in HSE06, plus any spin–orbit shift from r²SCAN in VASP, lined up by the atoms' potentials in each slab's middle, and followed to the interface along any field there.", "check_against_measurements": {"summary": "The barriers were compared with published measurements on 249 pairs, whatever face was measured and with a pair's two barriers related by its measured gap, and were 0.45 eV off for electrons and 0.53 for holes (root mean square), with the largest misses on wide gaps. Their differences between two substrates under one metal beat predicting none, though for electrons only narrowly without the gaps of over 5 eV, but those between two metals on one substrate didn't: they were 0.44 eV off against 0.38, though 70% of those measured at 0.2 eV or more had the right sign. The works were compared with those of 62 pairs, mostly from liquid drops on ceramics or glass and then raised by 28% (the median by which the solid metals' calculated surface energies exceed their liquids' measured surface tensions), and were 0.76 J/m² too high on average, most of all on nitrides, SiC and diamond, and their differences were worse than predicting none (1.04 against 0.54 J/m²). The dipole is unchecked. Where two metals' barriers were calculated to differ by 0.65 eV or more, the measured difference was typically a third of that, so a ranking of metals is the calculation's, and may not hold in real contacts. The 25 electron barriers that were calculated at 0.6 eV or less, with 1.5 eV or more for holes, were 0.5 eV too low on average. About a fifth of the library was added after this comparison: most of its magnets, ordered alloys and semimetals, every crystal of over 24 atoms, and those with Pr, Nd or a noble gas. Eleven electron barriers with those metals, seven of them Cr's, were then 0.77 eV off, or 0.43 without Cr on BN, which was 2.2 eV too low. Three more were stopped unfinished.", "properties": {"electron barrier": {"bar": "missed, with an error in a change of substrate of 0.63 eV, against a bar of 0.40 and 1.31 for predicting no change", "least_change_taken_as_resolved": "0.65 eV"}, "hole barrier": {"bar": "missed, with an error in a change of substrate of 0.80 eV, against a bar of 0.40 and 1.71 for predicting no change", "least_change_taken_as_resolved": "0.8 eV"}}, "failed": {"a barrier's change between two metals on one substrate": "an error of 0.44 eV, against a bar of 0.40 and 0.38 for predicting no change", "work of separation": "an error in a change of 1.04 J/m², against a bar of 0.45 and 0.54 for predicting no change"}}, "known_limit": "Against measurements of liquid metals on crystals with a gap, this method's works of separation did worse than predicting no change. They are those of ideal, clean faces, and can be many times the measured ones, above all on diamond, SiC and nitrides. Our DFT code often warns that a k-mesh, which is shifted off Γ, lacks the crystal's symmetry. For 107 bulk crystals with that warning, the HSE06 gaps were within 0.1 eV of VASP's. Its effect on the slabs is untested.", "warnings": ["Nothing tests how far the two crystals would react in time, or whether this interface could be grown. Other faces, endings or oxygen contents can give very different values."], "caution": "Some of these results are doubtful; see the notes after them.", "substrate": {"formula": "CaO", "space_group": "Fm-3m", "lattice_lengths_A": [4.793, 4.793, 4.793], "face": "(100)", "cells_in_the_ending": 1, "outer_planes_before_relaxing": "CaO, CaO at 2.4 Å", "on_the_relaxed_bare_face": "each element's outermost atom lies at a depth of 0.0 Å for Ca and 0.0 Å for O", "hse06_gap_eV": 5.31, "r2scan_rvv10_gap_without_spin_orbit_coupling_eV": 4.16, "spin_orbit_coupling_included": false, "bare_ionisation_energy_eV": 5.2, "bare_electron_affinity_eV": -0.12}, "film": {"formula": "SiTe2", "space_group": "P-3m1", "lattice_lengths_A": [3.786, 3.786, 6.783], "face": "(01-11)", "cells_in_the_ending": 1, "outer_planes_before_relaxing": "SiTe, Te at 0.6 Å, SiTe at 3.1 Å", "on_the_relaxed_bare_face": "each element's outermost atom lies at a depth of 0.0 Å for Te and 1.2 Å for Si", "note": "The lattice lengths are the unstrained crystal's, and the bare levels the strained film's.", "bare_work_function_eV": 4.64}, "fit": "4 cells of SiTe₂(01-11) on 10 of CaO(100), with [2-1-10] along [01-3], in 114.9 Å² and 208 atoms; the film is strained by +0.6% and +0.1% in the plane and −0.1% along its normal", "values": {"electron_barrier_eV": 4.46, "hole_barrier_eV": 0.86, "work_of_separation_J_per_m2": 0.26, "shortest_distance_across_A": 3.25, "interface_dipole_eV": 0.3}, "standard_errors": {}, "definitions": {"electron_barrier_eV": "The substrate's conduction edge less the Fermi level.", "hole_barrier_eV": "The Fermi level less the substrate's valence edge.", "work_of_separation_J_per_m2": "The energy to part the interface into two relaxed slabs, with the film still strained.", "shortest_distance_across_A": "The shortest distance between an atom of the substrate and one of the film.", "interface_dipole_eV": "How far joining raises the film's levels against the substrate's, from where a common vacuum level puts them."}, "search": ["the learned potential PET-MAD, with D3's dispersion, relaxed 32 placings, and has a work of separation of 0.44 J/m² for this one", "CaO ends, before relaxing and in one cell of its face, in CaO, CaO at 2.4 Å", "SiTe₂ ends, before relaxing and in one cell of its face, in SiTe, Te at 0.6 Å, SiTe at 3.1 Å"], "other_endings": [], "bonding": "shortest distance across 3.25 Å (Te–Ca, the film's atom first); contacts within 1.17 times their covalent radii and 0.7 Å of both atoms' shortest: Te–Ca 6.1 per nm² at 3.25–3.62 Å", "structure": {"cell_A": [[3.389, 6.778, 0.0], [-13.557, 6.778, 0.0], [0.0, 0.0, 43.2]], "symbols": "Ca O Ca O Ca O Ca O Ca O Ca O Ca O Ca O Ca O Ca O Ca O Ca O Ca O Ca O Ca O Ca O Ca O Ca O Ca O Ca O Ca O Ca O Ca O Ca O Ca O Ca O Ca O Ca O Ca O Ca O Ca O Ca O Ca O Ca O Ca O Ca O Ca O Ca O Ca O Ca O Ca O Ca O Ca O Ca O Ca O Ca O Ca O Ca O Ca O Ca O Ca O Ca O Ca O Ca O Ca O Ca O Ca O Ca O Ca O Ca O Ca O Ca O Ca O Ca O Ca O Ca O Ca O Ca O Ca O Ca O Ca O Ca O Ca O Ca O Ca O Ca O Ca O Ca O Ca O Ca O Te Si Te Te Si Te Te Si Te Te Si Te Te Si Te Te Si Te Te Si Te Te Si Te Te Si Te Te Si Te Te Si Te Te Si Te Te Si Te Te Si Te Te Si Te Te Si Te", "substrate_atoms": 160, "positions_from_the_learned_potential_A": [[-8.47, 8.47, 6.54], [-10.17, 6.78, 6.57], [-10.17, 6.78, 8.9], [-8.47, 8.47, 8.91], [-8.47, 8.47, 11.3], [-10.17, 6.78, 11.3], [-10.17, 6.78, 13.69], [-8.47, 8.47, 13.69], [-8.47, 8.47, 16.09], [-10.17, 6.78, 16.09], [-10.17, 6.78, 18.49], [-8.47, 8.47, 18.49], [-8.47, 8.48, 20.89], [-10.16, 6.79, 20.84], [-10.17, 6.8, 23.25], [-8.46, 8.48, 23.17], [-8.47, 11.86, 6.54], [-10.17, 10.16, 6.57], [-10.17, 10.17, 8.9], [-8.47, 11.86, 8.91], [-8.47, 11.86, 11.3], [-10.17, 10.17, 11.3], [-10.17, 10.17, 13.69], [-8.47, 11.86, 13.69], [-8.47, 11.86, 16.09], [-10.17, 10.17, 16.09], [-10.17, 10.17, 18.49], [-8.47, 11.86, 18.49], [-8.48, 11.87, 20.89], [-10.16, 10.17, 20.85], [-10.16, 10.19, 23.29], [-8.47, 11.89, 23.15], [-5.08, 5.08, 6.54], [-3.39, 10.16, 6.57], [-3.39, 10.17, 8.9], [-5.08, 5.08, 8.91], [-5.08, 5.08, 11.3], [-6.78, 3.39, 11.3], [-6.78, 3.39, 13.69], [-5.08, 5.08, 13.69], [-5.08, 5.08, 16.09], [-6.78, 3.39, 16.09], [-6.78, 3.39, 18.49], [-5.08, 5.08, 18.49], [-5.08, 5.08, 20.9], [-6.78, 3.4, 20.85], [-6.78, 3.4, 23.31], [-5.09, 5.1, 23.19], [-5.08, 8.47, 6.54], [-6.78, 6.78, 6.57], [-6.78, 6.78, 8.9], [-5.08, 8.47, 8.91], [-5.08, 8.47, 11.3], [-6.78, 6.78, 11.3], [-6.78, 6.78, 13.69], [-5.08, 8.47, 13.69], [-5.08, 8.47, 16.09], [-6.78, 6.78, 16.09], [-6.78, 6.78, 18.49], [-5.08, 8.47, 18.49], [-5.08, 8.48, 20.9], [-6.77, 6.78, 20.86], [-6.77, 6.79, 23.29], [-5.09, 8.49, 23.19], [-8.47, 5.08, 6.54], [-6.78, 10.16, 6.57], [-6.78, 10.17, 8.9], [-8.47, 5.08, 8.91], [-8.47, 5.08, 11.3], [-6.78, 10.17, 11.3], [-6.78, 10.17, 13.69], [-8.47, 5.08, 13.69], [-8.47, 5.08, 16.09], [-6.78, 10.17, 16.09], [-6.78, 10.17, 18.49], [-8.47, 5.08, 18.49], [-8.47, 5.09, 20.9], [-6.77, 10.17, 20.85], [-6.78, 10.18, 23.28], [-8.47, 5.09, 23.18], [-1.69, 5.08, 6.54], [-3.39, 3.39, 6.57], [-3.39, 3.39, 8.9], [-1.7, 5.08, 8.91], [-1.69, 5.08, 11.3], [-3.39, 3.39, 11.3], [-3.39, 3.39, 13.69], [-1.69, 5.08, 13.69], [-1.69, 5.08, 16.09], [-3.39, 3.39, 16.09], [-3.39, 3.39, 18.49], [-1.69, 5.08, 18.49], [-1.69, 5.08, 20.89], [-3.39, 3.39, 20.84], [-3.39, 3.37, 23.29], [-1.68, 5.06, 23.16], [-1.69, 8.47, 6.54], [-3.39, 6.78, 6.57], [-3.39, 6.78, 8.9], [-1.7, 8.47, 8.91], [-1.69, 8.47, 11.3], [-3.39, 6.78, 11.3], [-3.39, 6.78, 13.69], [-1.69, 8.47, 13.69], [-1.69, 8.47, 16.09], [-3.39, 6.78, 16.09], [-3.39, 6.78, 18.49], [-1.69, 8.47, 18.49], [-1.7, 8.47, 20.89], [-3.39, 6.78, 20.85], [-3.38, 6.78, 23.29], [-1.7, 8.47, 23.16], [-11.86, 8.47, 6.54], [-10.17, 13.55, 6.57], [-10.17, 13.56, 8.9], [-11.86, 8.47, 8.91], [-11.86, 8.47, 11.3], [-13.56, 6.78, 11.3], [3.39, 6.78, 13.69], [-11.86, 8.47, 13.69], [-11.86, 8.47, 16.09], [-13.56, 6.78, 16.09], [3.39, 6.78, 18.49], [-11.86, 8.47, 18.49], [-11.87, 8.48, 20.89], [0.0, 0.0, 20.84], [-0.01, 0.01, 23.31], [-11.84, 8.48, 23.17], [1.7, 5.08, 6.54], [-0.0, 3.39, 6.57], [0.0, 3.39, 8.9], [1.69, 5.08, 8.91], [1.69, 5.08, 11.3], [0.0, 3.39, 11.3], [0.0, 3.39, 13.69], [1.69, 5.08, 13.69], [1.69, 5.08, 16.09], [0.0, 3.39, 16.09], [0.0, 3.39, 18.49], [1.69, 5.08, 18.49], [1.69, 5.09, 20.89], [0.0, 3.39, 20.84], [0.02, 3.38, 23.31], [1.7, 5.08, 23.17], [-1.69, 1.69, 6.54], [-0.0, 6.78, 6.57], [0.0, 6.78, 8.9], [-1.7, 1.69, 8.91], [-1.69, 1.69, 11.3], [0.0, 6.78, 11.3], [0.0, 6.78, 13.69], [-1.69, 1.69, 13.69], [-1.69, 1.69, 16.09], [0.0, 6.78, 16.09], [0.0, 6.78, 18.49], [-1.69, 1.69, 18.49], [-1.69, 1.69, 20.89], [-0.0, 6.78, 20.85], [-0.0, 6.77, 23.3], [-1.7, 1.69, 23.17], [-3.02, 5.38, 36.66], [-1.03, 6.51, 35.57], [0.83, 4.84, 35.71], [-0.81, 7.07, 33.11], [0.35, 4.65, 32.99], [-10.72, 12.24, 32.74], [-0.09, 4.76, 30.21], [2.44, 5.64, 30.22], [-2.49, 8.23, 29.84], [2.6, 6.78, 26.63], [-8.75, 12.71, 27.29], [-2.26, 6.28, 26.39], [-10.65, 7.08, 36.66], [-8.66, 8.21, 35.57], [-6.79, 6.53, 35.71], [-8.43, 8.77, 33.11], [-7.28, 6.34, 32.99], [-4.78, 7.16, 32.74], [-7.81, 6.42, 30.28], [-5.29, 7.35, 29.98], [-10.21, 9.65, 29.82], [-5.79, 7.45, 27.33], [-2.21, 8.59, 27.35], [-9.9, 6.9, 26.6], [-1.33, 8.77, 36.66], [-2.73, 3.12, 35.57], [-0.86, 1.45, 35.71], [-2.5, 3.68, 33.11], [-1.34, 1.26, 32.99], [-12.41, 8.85, 32.74], [-1.79, 1.36, 30.22], [0.75, 2.26, 30.17], [-4.25, 4.87, 29.81], [0.69, 3.06, 26.85], [-10.5, 9.26, 27.34], [-3.36, 2.83, 26.68], [-8.95, 10.47, 36.66], [-6.97, 11.6, 35.57], [-5.1, 9.92, 35.71], [-10.13, 5.38, 33.11], [-5.58, 9.73, 32.99], [-6.48, 3.77, 32.74], [-6.06, 9.85, 30.23], [-6.86, 3.93, 30.17], [-11.93, 6.26, 29.8], [-6.99, 3.87, 26.88], [-4.58, 5.13, 27.28], [-8.4, 10.35, 26.44]], "relaxed_positions_A": [[-8.47, 8.47, 6.54], [-10.17, 6.78, 6.57], [-10.17, 6.78, 8.9], [-8.47, 8.47, 8.91], [-8.47, 8.47, 11.3], [-10.17, 6.78, 11.3], [-10.17, 6.78, 13.69], [-8.47, 8.47, 13.69], [-8.47, 8.47, 16.09], [-10.17, 6.78, 16.09], [-10.17, 6.78, 18.49], [-8.47, 8.47, 18.49], [-8.47, 8.48, 20.87], [-10.16, 6.79, 20.87], [-10.17, 6.8, 23.23], [-8.46, 8.49, 23.22], [-8.47, 11.86, 6.54], [-10.17, 10.16, 6.57], [-10.17, 10.17, 8.9], [-8.47, 11.86, 8.91], [-8.47, 11.86, 11.3], [-10.17, 10.17, 11.3], [-10.17, 10.17, 13.69], [-8.47, 11.86, 13.69], [-8.47, 11.86, 16.09], [-10.17, 10.17, 16.09], [-10.17, 10.17, 18.49], [-8.47, 11.86, 18.49], [-8.46, 11.87, 20.86], [-10.16, 10.18, 20.88], [-10.17, 10.19, 23.23], [-8.45, 11.89, 23.17], [-5.08, 5.08, 6.54], [-3.39, 10.16, 6.57], [-3.39, 10.17, 8.9], [-5.08, 5.08, 8.91], [-5.08, 5.08, 11.3], [-6.78, 3.39, 11.3], [-6.78, 3.39, 13.69], [-5.08, 5.08, 13.69], [-5.08, 5.08, 16.09], [-6.78, 3.39, 16.09], [-6.78, 3.39, 18.49], [-5.08, 5.08, 18.49], [-5.08, 5.08, 20.89], [-6.78, 3.39, 20.89], [-6.78, 3.39, 23.28], [-5.08, 5.09, 23.23], [-5.08, 8.47, 6.54], [-6.78, 6.78, 6.57], [-6.78, 6.78, 8.9], [-5.08, 8.47, 8.91], [-5.08, 8.47, 11.3], [-6.78, 6.78, 11.3], [-6.78, 6.78, 13.69], [-5.08, 8.47, 13.69], [-5.08, 8.47, 16.09], [-6.78, 6.78, 16.09], [-6.78, 6.78, 18.49], [-5.08, 8.47, 18.49], [-5.08, 8.47, 20.88], [-6.78, 6.78, 20.89], [-6.77, 6.78, 23.26], [-5.08, 8.48, 23.21], [-8.47, 5.08, 6.54], [-6.78, 10.16, 6.57], [-6.78, 10.17, 8.9], [-8.47, 5.08, 8.91], [-8.47, 5.08, 11.3], [-6.78, 10.17, 11.3], [-6.78, 10.17, 13.69], [-8.47, 5.08, 13.69], [-8.47, 5.08, 16.09], [-6.78, 10.17, 16.09], [-6.78, 10.17, 18.49], [-8.47, 5.08, 18.49], [-8.46, 5.09, 20.88], [-6.77, 10.17, 20.88], [-6.76, 10.18, 23.23], [-8.47, 5.1, 23.21], [-1.69, 5.08, 6.54], [-3.39, 3.39, 6.57], [-3.39, 3.39, 8.9], [-1.7, 5.08, 8.91], [-1.69, 5.08, 11.3], [-3.39, 3.39, 11.3], [-3.39, 3.39, 13.69], [-1.69, 5.08, 13.69], [-1.69, 5.08, 16.09], [-3.39, 3.39, 16.09], [-3.39, 3.39, 18.49], [-1.69, 5.08, 18.49], [-1.7, 5.08, 20.88], [-3.39, 3.39, 20.89], [-3.4, 3.38, 23.27], [-1.68, 5.07, 23.21], [-1.69, 8.47, 6.54], [-3.39, 6.78, 6.57], [-3.39, 6.78, 8.9], [-1.7, 8.47, 8.91], [-1.69, 8.47, 11.3], [-3.39, 6.78, 11.3], [-3.39, 6.78, 13.69], [-1.69, 8.47, 13.69], [-1.69, 8.47, 16.09], [-3.39, 6.78, 16.09], [-3.39, 6.78, 18.49], [-1.69, 8.47, 18.49], [-1.7, 8.48, 20.88], [-3.39, 6.78, 20.88], [-3.39, 6.79, 23.26], [-1.7, 8.47, 23.19], [-11.86, 8.47, 6.54], [-10.17, 13.55, 6.57], [-10.17, 13.56, 8.9], [-11.86, 8.47, 8.91], [-11.86, 8.47, 11.3], [-13.56, 6.78, 11.3], [3.39, 6.78, 13.69], [-11.86, 8.47, 13.69], [-11.86, 8.47, 16.09], [-13.56, 6.78, 16.09], [3.39, 6.78, 18.49], [-11.86, 8.47, 18.49], [-11.86, 8.48, 20.86], [0.0, 0.01, 20.86], [0.02, 0.01, 23.2], [-11.85, 8.49, 23.18], [1.7, 5.08, 6.54], [-0.0, 3.39, 6.57], [0.0, 3.39, 8.9], [1.69, 5.08, 8.91], [1.69, 5.08, 11.3], [0.0, 3.39, 11.3], [0.0, 3.39, 13.69], [1.69, 5.08, 13.69], [1.69, 5.08, 16.09], [0.0, 3.39, 16.09], [0.0, 3.39, 18.49], [1.69, 5.08, 18.49], [1.69, 5.09, 20.87], [0.0, 3.39, 20.88], [0.01, 3.39, 23.26], [1.7, 5.1, 23.22], [-1.69, 1.69, 6.54], [-0.0, 6.78, 6.57], [0.0, 6.78, 8.9], [-1.7, 1.69, 8.91], [-1.69, 1.69, 11.3], [0.0, 6.78, 11.3], [0.0, 6.78, 13.69], [-1.69, 1.69, 13.69], [-1.69, 1.69, 16.09], [0.0, 6.78, 16.09], [0.0, 6.78, 18.49], [-1.69, 1.69, 18.49], [-1.7, 1.7, 20.88], [0.0, 6.78, 20.89], [0.0, 6.79, 23.26], [-1.69, 1.7, 23.21], [-3.16, 5.31, 36.69], [-1.17, 6.44, 35.6], [0.7, 4.76, 35.75], [-0.94, 7.0, 33.14], [0.22, 4.57, 33.02], [-10.85, 12.17, 32.77], [-0.25, 4.66, 30.33], [2.34, 5.55, 30.19], [-2.58, 8.19, 29.85], [2.95, 7.12, 26.4], [-8.63, 12.66, 27.36], [-2.29, 6.19, 26.38], [-10.78, 7.0, 36.69], [-8.8, 8.13, 35.6], [-6.93, 6.46, 35.75], [-8.57, 8.69, 33.14], [-7.41, 6.27, 33.02], [-4.92, 7.08, 32.77], [-7.84, 6.41, 30.3], [-5.3, 7.33, 30.0], [-10.21, 9.56, 29.88], [-5.82, 7.4, 27.37], [-2.25, 8.51, 27.33], [-9.8, 6.79, 26.57], [-1.46, 8.7, 36.69], [-2.86, 3.05, 35.6], [-1.0, 1.37, 35.75], [-2.64, 3.61, 33.14], [-1.48, 1.18, 33.02], [-12.55, 8.78, 32.77], [-1.95, 1.28, 30.31], [0.65, 2.16, 30.16], [-4.33, 4.8, 29.8], [0.65, 2.85, 26.89], [-10.43, 9.08, 27.43], [-3.41, 2.73, 26.69], [-9.09, 10.39, 36.69], [-7.1, 11.52, 35.6], [-5.23, 9.85, 35.75], [-10.26, 5.3, 33.14], [-5.72, 9.66, 33.02], [-6.61, 3.69, 32.77], [-6.1, 9.84, 30.26], [-6.89, 3.91, 30.17], [-11.94, 6.19, 29.85], [-7.0, 3.82, 26.87], [-4.61, 5.07, 27.24], [-8.62, 10.38, 26.25]], "largest_force_eV_per_A": 0.07}, "notes_on_the_results": {"warnings": ["The joined cell has rearranged, moving an atom of Te in SiTe₂ by 2.1 Å, and another search could end elsewhere.", "The crystals have begun to react or mix, and the values include that. These atoms have lost at least half of their shortest bonds to their own crystal, and are bonded to the other: 1 Te of SiTe₂ (from Si to Ca).", "Alone, the slab of SiTe₂ has rearranged, moving an atom of Te by 2.4 Å. Its bare levels are that slab's, and the work is measured against it."]}, "run_times": ["structure search with the learned potential PET-MAD and D3 (208 atoms): 313 s on 16 vCPUs (Intel Xeon).", "r²SCAN+rVV10 potentials and edges of a bulk crystal in our DFT code (2 atoms): 4 s on 16 vCPUs (AMD EPYC).", "HSE06 band edges of a bulk crystal in our DFT code (2 atoms): 9 s on 16 vCPUs (AMD EPYC).", "r²SCAN+rVV10 relaxation of a slab in our DFT code, 3 runs (48 to 208 atoms): 69 to 2,607 s each on 16 vCPUs (AMD EPYC, Intel Xeon).", "r²SCAN+rVV10 single point of a slab in our DFT code, 3 runs (48 to 208 atoms): 68 to 446 s each on 16 vCPUs (AMD EPYC)."]}